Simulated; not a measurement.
{"series": "Adsorption of MeOH on GaN(10-10)", "what_changes": "how the surface is ended", "about": "These values are gathered from the members' own records, and the series may have further members that aren't given here. A pair of members is compared in the methods that have both. The methods disagree on it if two put it in opposite orders, each by more than any stated margin, and it's otherwise too close to tell if one is within that margin. Signs are counted likewise. A percentage is null where the mean size is within the margin. Agreement between methods doesn't show that they're right.", "quantities": [{"quantity": "adsorption energy, in eV", "methods_and_checks": ["Plane-wave PAW DFT, with one adsorbate in a periodic slab's cell. A learned potential proposed the poses, r²SCAN+rVV10 relaxed the best, and the other functionals took its lowest structure, which they relaxed again on metals and left as it was elsewhere, so another form may be lower in them. Each value is for the lowest structure found in which the adsorbate stays whole, counted from the clean slab and the free adsorbate, and is negative for binding. A member that reacted in every start, or in effect in its lowest structure, is missing. Reactions weren't searched for and no barrier was calculated, so a member with no remark on a lower product may be only metastable too. Members can also differ in their cell, as each one's coverage shows, and unlike surfaces in their slab's thickness and in how fully they're ended."], "members": [{"member": "bare GaN(10-10)", "note": "1.0 per nm²; O bonded to the surface's Ga at 2.04 Å; the search also met a lower product of a reaction, at -2.42 eV in r²SCAN+rVV10; its class is unchecked against measurements", "r²SCAN+rVV10": -1.24, "rev-vdW-DF2": -1.06, "RPBE-D3": -0.95, "HSE06-D3": -1.18, "ωB97M-V": -1.24}, {"member": "GaN(10-10), with one F on each top Ga and one H on each top N", "note": "1.0 per nm²; hydrogen-bonded; its class is unchecked against measurements", "r²SCAN+rVV10": -0.84, "rev-vdW-DF2": -0.74, "RPBE-D3": -0.72, "HSE06-D3": -0.8, "ωB97M-V": -0.83}, {"member": "GaN(10-10), with one NH₂ on each top Ga and one H on each top N", "note": "1.0 per nm²; hydrogen-bonded; its class is unchecked against measurements", "r²SCAN+rVV10": -0.68, "rev-vdW-DF2": -0.6, "RPBE-D3": -0.59, "HSE06-D3": -0.64, "ωB97M-V": -0.59}, {"member": "GaN(10-10), with one OH on each top Ga and one H on each top N", "note": "1.0 per nm²; hydrogen-bonded; its class is unchecked against measurements", "r²SCAN+rVV10": -0.76, "rev-vdW-DF2": -0.7, "RPBE-D3": -0.63, "HSE06-D3": -0.72, "ωB97M-V": -0.72}], "agreement": {"margin": 0.05, "all methods": {"on_each_member's_sign": {"agree": 4, "disagree": 0}, "on_each_pair's_order": {"agree": 4, "disagree": 0, "too_close_to_tell": 2}}, "rev-vdW-DF2 against r²SCAN+rVV10": {"on_each_member's_sign": {"agree": 4, "disagree": 0}, "on_each_pair's_order": {"agree": 5, "disagree": 0, "too_close_to_tell": 1}, "mean_difference": 0.105, "mean_absolute_difference_as_percent_of_the_mean_size": 11.9, "mean_absolute_difference_in_changes_between_members_as_percent_of_their_mean_size": 21.6}, "RPBE-D3 against r²SCAN+rVV10": {"on_each_member's_sign": {"agree": 4, "disagree": 0}, "on_each_pair's_order": {"agree": 5, "disagree": 0, "too_close_to_tell": 1}, "mean_difference": 0.158, "mean_absolute_difference_as_percent_of_the_mean_size": 17.9, "mean_absolute_difference_in_changes_between_members_as_percent_of_their_mean_size": 34.7}, "HSE06-D3 against r²SCAN+rVV10": {"on_each_member's_sign": {"agree": 4, "disagree": 0}, "on_each_pair's_order": {"agree": 6, "disagree": 0}, "mean_difference": 0.045, "mean_absolute_difference_as_percent_of_the_mean_size": 5.1, "mean_absolute_difference_in_changes_between_members_as_percent_of_their_mean_size": 3.4}, "ωB97M-V against r²SCAN+rVV10": {"on_each_member's_sign": {"agree": 4, "disagree": 0}, "on_each_pair's_order": {"agree": 6, "disagree": 0}, "mean_difference": 0.035, "mean_absolute_difference_as_percent_of_the_mean_size": 4.0, "mean_absolute_difference_in_changes_between_members_as_percent_of_their_mean_size": 17.0}}}]}